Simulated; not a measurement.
{"material": "Pa-3 PdSb₂(100) on Imma SiB₃(100)", "family": "metals on semiconductors and insulators", "design": {"substrate": "SiB3", "film": "PdSb2", "fit": 1}, "method": "One abrupt interface between two stoichiometric slabs in vacuum, at 0 K, with the film strained to the substrate. Indices are on the axes of each space group's standard setting. Each crystal was relaxed beforehand in r²SCAN+rVV10 in VASP. The learned potential PET-MAD ranked its faces and endings, and with D3 chose the arrangement, and but for magnetic metals and some other magnets set the film's thinning and inner displacements and each slab's far face, which DFT holds as they are. r²SCAN+rVV10 in our DFT code (PAW, 480 eV, dipole correction) relaxed up to 6 Å on each side of the interface, and the same atoms of each slab alone, for up to three pairs of endings. The values are those of the pair with the highest work of separation less the cost of its two cuts, which is the potential's less what the bare slabs gain in DFT. Band edges are those of the unstrained bulk crystals in HSE06, plus any spin–orbit shift from r²SCAN in VASP, lined up by the atoms' potentials in each slab's middle, and followed to the interface along any field there.", "check_against_measurements": {"summary": "The barriers were compared with published measurements on 249 pairs, whatever face was measured and with a pair's two barriers related by its measured gap, and were 0.45 eV off for electrons and 0.53 for holes (root mean square), with the largest misses on wide gaps. Their differences between two substrates under one metal beat predicting none, though for electrons only narrowly without the gaps of over 5 eV, but those between two metals on one substrate didn't: they were 0.44 eV off against 0.38, though 70% of those measured at 0.2 eV or more had the right sign. The works were compared with those of 62 pairs, mostly from liquid drops on ceramics or glass and then raised by 28% (the median by which the solid metals' calculated surface energies exceed their liquids' measured surface tensions), and were 0.76 J/m² too high on average, most of all on nitrides, SiC and diamond, and their differences were worse than predicting none (1.04 against 0.54 J/m²). The dipole is unchecked. Where two metals' barriers were calculated to differ by 0.65 eV or more, the measured difference was typically a third of that, so a ranking of metals is the calculation's, and may not hold in real contacts. The 25 electron barriers that were calculated at 0.6 eV or less, with 1.5 eV or more for holes, were 0.5 eV too low on average. About a fifth of the library was added after this comparison: most of its magnets, ordered alloys and semimetals, every crystal of over 24 atoms, and those with Pr, Nd or a noble gas. Eleven electron barriers with those metals, seven of them Cr's, were then 0.77 eV off, or 0.43 without Cr on BN, which was 2.2 eV too low. Three more were stopped unfinished.", "properties": {"electron barrier": {"bar": "missed, with an error in a change of substrate of 0.63 eV, against a bar of 0.40 and 1.31 for predicting no change", "least_change_taken_as_resolved": "0.65 eV"}, "hole barrier": {"bar": "missed, with an error in a change of substrate of 0.80 eV, against a bar of 0.40 and 1.71 for predicting no change", "least_change_taken_as_resolved": "0.8 eV"}}, "failed": {"a barrier's change between two metals on one substrate": "an error of 0.44 eV, against a bar of 0.40 and 0.38 for predicting no change", "work of separation": "an error in a change of 1.04 J/m², against a bar of 0.45 and 0.54 for predicting no change"}}, "known_limit": "Against measurements of liquid metals on crystals with a gap, this method's works of separation did worse than predicting no change. They are those of ideal, clean faces, and can be many times the measured ones, above all on diamond, SiC and nitrides. Our DFT code often warns that a k-mesh, which is shifted off Γ, lacks the crystal's symmetry. For 107 bulk crystals with that warning, the HSE06 gaps were within 0.1 eV of VASP's. Its effect on the slabs is untested.", "warnings": ["Only those faces of SiB₃ that have small cells were tried, so it may have one of lower energy.", "Nothing tests how far the two crystals would react in time, or whether this interface could be grown. Other faces, endings or oxygen contents can give very different values."], "caution": "Some of these results are doubtful; see the notes after them.", "substrate": {"formula": "SiB3", "space_group": "Imma", "lattice_lengths_A": [8.352, 12.542, 6.2], "face": "(100)", "cells_in_the_ending": 1, "outer_planes_before_relaxing": "Si₂, B₄ at 0.5 Å, B₄ at 1.0 Å, Si₄B₈ at 1.9 Å", "on_the_relaxed_bare_face": "each element's outermost atom lies at a depth of 0.0 Å for Si and 0.6 Å for B", "hse06_gap_eV": 2.19, "r2scan_rvv10_gap_without_spin_orbit_coupling_eV": 1.53, "spin_orbit_coupling_included": false, "bare_ionisation_energy_eV": 6.42, "bare_electron_affinity_eV": 4.23}, "film": {"formula": "PdSb2", "space_group": "Pa-3", "lattice_lengths_A": [6.495, 6.495, 6.495], "face": "(100)", "cells_in_the_ending": 1, "outer_planes_before_relaxing": "Sb₂, Pd₂ at 0.8 Å, Sb₂ at 1.6 Å", "on_the_relaxed_bare_face": "each element's outermost atom lies at a depth of 0.0 Å for Sb and 1.2 Å for Pd", "note": "The lattice lengths are the unstrained crystal's, and the bare levels the strained film's.", "bare_work_function_eV": 4.89}, "fit": "2 cells of PdSb₂(100) on 1 of SiB₃(100), with [010] along [001], in 77.8 Å² and 240 atoms; the film is strained by −3.4% and −4.5% in the plane and +3.9% along its normal", "values": {"electron_barrier_eV": 1.07, "hole_barrier_eV": 1.12, "work_of_separation_J_per_m2": 2.81, "shortest_distance_across_A": 2.22, "interface_dipole_eV": -0.42}, "standard_errors": {}, "definitions": {"electron_barrier_eV": "The substrate's conduction edge less the Fermi level.", "hole_barrier_eV": "The Fermi level less the substrate's valence edge.", "work_of_separation_J_per_m2": "The energy to part the interface into two relaxed slabs, with the film still strained.", "shortest_distance_across_A": "The shortest distance between an atom of the substrate and one of the film.", "interface_dipole_eV": "How far joining raises the film's levels against the substrate's, from where a common vacuum level puts them."}, "search": ["the learned potential PET-MAD, with D3's dispersion, relaxed 32 placings of 2 pairs of endings, and has a work of separation of 2.93 J/m² for this one", "SiB₃ ends, before relaxing and in one cell of its face, in Si₂, B₄ at 0.5 Å, B₄ at 1.0 Å, Si₄B₈ at 1.9 Å", "PdSb₂ ends, before relaxing and in one cell of its face, in Sb₂, Pd₂ at 0.8 Å, Sb₂ at 1.6 Å"], "other_endings": ["in the same DFT with SiB₃ ending in Si, Si at 0.3 Å, B₄ at 0.8 Å, B₄ at 1.3 Å (the cut goes through a plane of Si₂, and leaves it partly filled, with Si), which ranks 0.73 J/m² behind: electron barrier 1.02 eV, hole barrier 1.17 eV, dipole +0.03 eV and work of separation 2.19 J/m², with a bare ionisation energy of 6.03 eV for SiB₃ and Sb–B nearest across (its joined cell's furthest atom, of Sb, moved 2.67 Å; less sure, for a rearranged joined cell)"], "bonding": "shortest distance across 2.22 Å (Sb–B, the film's atom first); contacts within 1.17 times their covalent radii and 0.7 Å of both atoms' shortest: Sb–B 2.6 per nm² at 2.22 Å, Pd–B 2.6 per nm² at 2.31 Å, Pd–Si 2.6 per nm² at 2.41–2.42 Å, Sb–Si 2.6 per nm² at 2.69 Å", "structure": {"cell_A": [[6.2, 0.0, 0.0], [0.0, 12.542, 0.0], [0.0, 0.0, 51.2]], "symbols": "Si Si B B B B B B B B Si Si Si Si B B B B B B B B B B B B B B B B Si Si Si Si B B B B B B B B Si Si Si Si B B B B B B B B B B B B B B B B Si Si Si Si B B B B B B B B Si Si Si Si B B B B B B B B B B B B B B B B Si Si Si Si B B B B B B B B Si Si Si Si B B B B B B B B B B B B B B B B Si Si Si Si B B B B B B B B Si Si Si Si B B B B B B B B B B B B B B B B Si Si Si Si B B B B B B B B Si Si Si Si B B B B B B B B B B B B B B B B Si Si Sb Sb Pd Pd Sb Sb Sb Sb Pd Pd Sb Sb Sb Sb Pd Pd Sb Sb Sb Sb Pd Pd Sb Sb Sb Sb Pd Pd Sb Sb Sb Sb Pd Pd Sb Sb Sb Sb Pd Pd Sb Sb Sb Sb Pd Pd Sb Sb", "substrate_atoms": 192, "positions_from_the_learned_potential_A": [[5.35, 9.39, 6.81], [0.88, 3.12, 6.82], [0.81, 6.32, 7.3], [5.39, 0.05, 7.29], [5.42, 6.2, 7.29], [0.79, 12.47, 7.29], [6.11, 7.73, 7.68], [0.09, 1.46, 7.68], [0.12, 4.79, 7.69], [6.09, 11.06, 7.69], [3.09, 4.28, 8.61], [3.13, 8.27, 8.58], [3.07, 1.99, 8.59], [3.11, 10.55, 8.61], [1.49, 5.44, 8.6], [4.73, 7.1, 8.58], [1.47, 0.83, 8.59], [4.71, 11.71, 8.59], [4.81, 5.24, 8.57], [1.42, 7.29, 8.57], [4.79, 1.02, 8.56], [1.39, 11.52, 8.57], [0.05, 4.85, 9.52], [6.15, 11.12, 9.52], [6.16, 7.69, 9.51], [0.03, 1.42, 9.51], [5.25, 6.22, 10.03], [0.95, 12.49, 10.03], [0.96, 6.32, 10.03], [5.24, 0.05, 10.03], [0.4, 3.13, 10.56], [5.81, 9.4, 10.56], [2.7, 3.13, 10.86], [3.5, 9.4, 10.86], [4.06, 0.03, 11.29], [2.14, 6.3, 11.29], [2.13, 12.51, 11.29], [4.07, 6.24, 11.29], [3.08, 1.41, 11.84], [3.12, 7.68, 11.84], [3.12, 11.13, 11.84], [3.08, 4.86, 11.84], [0.02, 10.6, 12.75], [6.18, 1.94, 12.75], [0.02, 8.21, 12.75], [6.18, 4.33, 12.75], [4.52, 11.67, 12.75], [1.68, 0.87, 12.75], [4.52, 7.14, 12.75], [1.68, 5.4, 12.75], [1.71, 11.61, 12.75], [4.49, 0.93, 12.75], [1.71, 7.21, 12.75], [4.49, 5.34, 12.75], [3.12, 11.13, 13.68], [3.08, 4.86, 13.68], [3.08, 1.41, 13.68], [3.12, 7.69, 13.68], [2.14, 12.52, 14.22], [4.06, 6.25, 14.22], [4.06, 0.02, 14.22], [2.14, 6.29, 14.22], [3.49, 9.41, 14.69], [2.71, 3.14, 14.69], [5.81, 9.41, 14.99], [0.39, 3.14, 14.99], [0.96, 6.29, 15.47], [5.24, 0.02, 15.47], [5.24, 6.25, 15.47], [0.96, 12.52, 15.47], [6.18, 7.69, 16.0], [0.02, 1.41, 16.0], [0.02, 4.86, 16.0], [6.18, 11.13, 16.0], [3.12, 4.33, 16.93], [3.08, 8.21, 16.93], [3.12, 1.94, 16.93], [3.08, 10.6, 16.93], [1.42, 5.4, 16.93], [4.78, 7.14, 16.93], [1.42, 0.87, 16.93], [4.78, 11.67, 16.93], [4.81, 5.34, 16.93], [1.39, 7.21, 16.93], [4.81, 0.93, 16.93], [1.39, 11.61, 16.93], [0.02, 4.86, 17.86], [6.18, 11.13, 17.86], [6.18, 7.69, 17.86], [0.02, 1.41, 17.86], [5.24, 6.25, 18.39], [0.96, 12.52, 18.39], [0.96, 6.29, 18.39], [5.24, 0.02, 18.39], [0.39, 3.14, 18.87], [5.81, 9.41, 18.87], [2.71, 3.14, 19.17], [3.49, 9.41, 19.17], [4.06, 0.02, 19.64], [2.14, 6.29, 19.64], [2.14, 12.52, 19.64], [4.06, 6.25, 19.64], [3.08, 1.41, 20.18], [3.12, 7.69, 20.18], [3.12, 11.13, 20.18], [3.08, 4.86, 20.18], [0.02, 10.6, 21.11], [6.18, 1.94, 21.11], [0.02, 8.21, 21.11], [6.18, 4.33, 21.11], [4.52, 11.67, 21.11], [1.68, 0.87, 21.11], [4.52, 7.14, 21.11], [1.68, 5.4, 21.11], [1.71, 11.61, 21.11], [4.49, 0.93, 21.11], [1.71, 7.21, 21.11], [4.49, 5.34, 21.11], [3.12, 11.13, 22.03], [3.08, 4.86, 22.03], [3.08, 1.41, 22.03], [3.12, 7.69, 22.03], [2.14, 12.52, 22.57], [4.06, 6.25, 22.57], [4.06, 0.02, 22.57], [2.14, 6.29, 22.57], [3.49, 9.41, 23.04], [2.71, 3.14, 23.04], [5.81, 9.41, 23.35], [0.39, 3.14, 23.35], [0.96, 6.29, 23.82], [5.24, 0.02, 23.82], [5.24, 6.25, 23.82], [0.96, 12.52, 23.82], [6.18, 7.69, 24.36], [0.02, 1.41, 24.36], [0.02, 4.86, 24.36], [6.18, 11.13, 24.36], [3.12, 4.33, 25.28], [3.08, 8.21, 25.28], [3.12, 1.94, 25.28], [3.08, 10.6, 25.28], [1.42, 5.4, 25.28], [4.78, 7.14, 25.28], [1.42, 0.87, 25.28], [4.78, 11.67, 25.28], [4.81, 5.34, 25.28], [1.39, 7.21, 25.28], [4.81, 0.93, 25.28], [1.39, 11.61, 25.28], [0.02, 4.86, 26.2], [6.18, 11.13, 26.19], [6.18, 7.68, 26.2], [0.02, 1.41, 26.2], [5.23, 6.25, 26.74], [0.96, 12.53, 26.75], [0.96, 6.3, 26.75], [5.23, 0.02, 26.74], [0.42, 3.13, 27.17], [5.8, 9.41, 27.17], [2.72, 3.12, 27.51], [3.48, 9.39, 27.52], [4.05, 0.0, 27.98], [2.12, 6.29, 28.03], [2.12, 12.53, 28.02], [4.05, 6.25, 27.98], [3.1, 1.4, 28.55], [3.13, 7.67, 28.55], [3.09, 11.12, 28.52], [3.06, 4.85, 28.52], [0.02, 10.56, 29.33], [0.02, 1.95, 29.49], [0.04, 8.22, 29.5], [6.19, 4.29, 29.33], [4.53, 11.62, 29.4], [1.7, 0.86, 29.52], [4.56, 7.12, 29.44], [1.66, 5.39, 29.51], [1.69, 11.62, 29.5], [4.54, 0.89, 29.43], [1.73, 7.18, 29.51], [4.5, 5.31, 29.39], [3.12, 11.07, 30.32], [3.08, 4.8, 30.32], [3.15, 1.4, 30.37], [3.18, 7.66, 30.37], [2.27, 12.5, 30.99], [4.03, 6.19, 30.82], [4.03, 12.49, 30.82], [2.27, 6.26, 30.99], [3.18, 9.39, 31.38], [3.15, 3.12, 31.38], [2.35, 5.5, 44.39], [3.73, 8.64, 44.39], [4.56, 6.39, 43.22], [1.52, 9.53, 43.23], [0.81, 7.1, 42.58], [5.26, 3.96, 42.58], [2.22, 4.14, 40.9], [3.85, 7.28, 40.89], [4.58, 9.63, 40.0], [1.49, 6.49, 40.0], [0.74, 8.84, 39.08], [5.34, 5.71, 39.08], [2.19, 5.71, 37.51], [3.83, 8.82, 37.58], [4.58, 6.47, 36.64], [1.49, 9.6, 36.62], [0.73, 7.25, 35.63], [5.31, 4.1, 35.78], [2.16, 4.13, 34.11], [3.75, 7.28, 34.23], [4.55, 9.62, 33.32], [1.49, 6.48, 33.08], [0.65, 8.81, 32.19], [5.3, 5.71, 32.55], [2.35, 11.77, 44.39], [3.73, 2.36, 44.39], [4.56, 0.12, 43.22], [1.52, 3.26, 43.23], [0.81, 0.83, 42.58], [5.26, 10.23, 42.58], [2.22, 10.41, 40.9], [3.85, 1.01, 40.89], [4.58, 3.36, 40.0], [1.49, 0.22, 40.0], [0.74, 2.57, 39.08], [5.34, 11.98, 39.08], [2.19, 11.98, 37.51], [3.82, 2.55, 37.58], [4.58, 0.2, 36.64], [1.48, 3.33, 36.62], [0.73, 0.98, 35.63], [5.31, 10.37, 35.78], [2.17, 10.41, 34.12], [3.75, 1.01, 34.23], [4.54, 3.35, 33.32], [1.49, 0.21, 33.08], [0.62, 2.53, 32.18], [5.3, 11.99, 32.55]], "relaxed_positions_A": [[5.35, 9.39, 6.81], [0.88, 3.12, 6.82], [0.81, 6.32, 7.3], [5.39, 0.05, 7.29], [5.42, 6.2, 7.29], [0.79, 12.47, 7.29], [6.11, 7.73, 7.68], [0.09, 1.46, 7.68], [0.12, 4.79, 7.69], [6.09, 11.06, 7.69], [3.09, 4.28, 8.61], [3.13, 8.27, 8.58], [3.07, 1.99, 8.59], [3.11, 10.55, 8.61], [1.49, 5.44, 8.6], [4.73, 7.1, 8.58], [1.47, 0.83, 8.59], [4.71, 11.71, 8.59], [4.81, 5.24, 8.57], [1.42, 7.29, 8.57], [4.79, 1.02, 8.56], [1.39, 11.52, 8.57], [0.05, 4.85, 9.52], [6.15, 11.12, 9.52], [6.16, 7.69, 9.51], [0.03, 1.42, 9.51], [5.25, 6.22, 10.03], [0.95, 12.49, 10.03], [0.96, 6.32, 10.03], [5.24, 0.05, 10.03], [0.4, 3.13, 10.56], [5.81, 9.4, 10.56], [2.7, 3.13, 10.86], [3.5, 9.4, 10.86], [4.06, 0.03, 11.29], [2.14, 6.3, 11.29], [2.13, 12.51, 11.29], [4.07, 6.24, 11.29], [3.08, 1.41, 11.84], [3.12, 7.68, 11.84], [3.12, 11.13, 11.84], [3.08, 4.86, 11.84], [0.02, 10.6, 12.75], [6.18, 1.94, 12.75], [0.02, 8.21, 12.75], [6.18, 4.33, 12.75], [4.52, 11.67, 12.75], [1.68, 0.87, 12.75], [4.52, 7.14, 12.75], [1.68, 5.4, 12.75], [1.71, 11.61, 12.75], [4.49, 0.93, 12.75], [1.71, 7.21, 12.75], [4.49, 5.34, 12.75], [3.12, 11.13, 13.68], [3.08, 4.86, 13.68], [3.08, 1.41, 13.68], [3.12, 7.69, 13.68], [2.14, 12.52, 14.22], [4.06, 6.25, 14.22], [4.06, 0.02, 14.22], [2.14, 6.29, 14.22], [3.49, 9.41, 14.69], [2.71, 3.14, 14.69], [5.81, 9.41, 14.99], [0.39, 3.14, 14.99], [0.96, 6.29, 15.47], [5.24, 0.02, 15.47], [5.24, 6.25, 15.47], [0.96, 12.52, 15.47], [6.18, 7.69, 16.0], [0.02, 1.41, 16.0], [0.02, 4.86, 16.0], [6.18, 11.13, 16.0], [3.12, 4.33, 16.93], [3.08, 8.21, 16.93], [3.12, 1.94, 16.93], [3.08, 10.6, 16.93], [1.42, 5.4, 16.93], [4.78, 7.14, 16.93], [1.42, 0.87, 16.93], [4.78, 11.67, 16.93], [4.81, 5.34, 16.93], [1.39, 7.21, 16.93], [4.81, 0.93, 16.93], [1.39, 11.61, 16.93], [0.02, 4.86, 17.86], [6.18, 11.13, 17.86], [6.18, 7.69, 17.86], [0.02, 1.41, 17.86], [5.24, 6.25, 18.39], [0.96, 12.52, 18.39], [0.96, 6.29, 18.39], [5.24, 0.02, 18.39], [0.39, 3.14, 18.87], [5.81, 9.41, 18.87], [2.71, 3.14, 19.17], [3.49, 9.41, 19.17], [4.06, 0.02, 19.64], [2.14, 6.29, 19.64], [2.14, 12.52, 19.64], [4.06, 6.25, 19.64], [3.08, 1.41, 20.18], [3.12, 7.69, 20.18], [3.12, 11.13, 20.18], [3.08, 4.86, 20.18], [0.02, 10.6, 21.11], [6.18, 1.94, 21.11], [0.02, 8.21, 21.11], [6.18, 4.33, 21.11], [4.52, 11.67, 21.11], [1.68, 0.87, 21.11], [4.52, 7.14, 21.11], [1.68, 5.4, 21.11], [1.71, 11.61, 21.11], [4.49, 0.93, 21.11], [1.71, 7.21, 21.11], [4.49, 5.34, 21.11], [3.12, 11.13, 22.03], [3.08, 4.86, 22.03], [3.08, 1.41, 22.03], [3.12, 7.69, 22.03], [2.14, 12.52, 22.57], [4.06, 6.25, 22.57], [4.06, 0.02, 22.57], [2.14, 6.29, 22.57], [3.49, 9.41, 23.04], [2.71, 3.14, 23.04], [5.81, 9.41, 23.35], [0.39, 3.14, 23.35], [0.96, 6.29, 23.82], [5.24, 0.02, 23.82], [5.24, 6.25, 23.82], [0.96, 12.52, 23.82], [6.18, 7.69, 24.36], [0.02, 1.41, 24.36], [0.02, 4.86, 24.36], [6.18, 11.13, 24.36], [3.12, 4.33, 25.28], [3.08, 8.21, 25.28], [3.12, 1.94, 25.28], [3.08, 10.6, 25.28], [1.42, 5.4, 25.28], [4.78, 7.14, 25.28], [1.42, 0.87, 25.28], [4.78, 11.67, 25.28], [4.81, 5.34, 25.28], [1.39, 7.21, 25.28], [4.81, 0.93, 25.28], [1.39, 11.61, 25.28], [0.02, 4.86, 26.19], [6.18, 11.13, 26.19], [6.18, 7.69, 26.2], [0.01, 1.42, 26.2], [5.23, 6.25, 26.74], [0.95, 12.53, 26.76], [0.96, 6.3, 26.76], [5.23, 0.02, 26.74], [0.39, 3.13, 27.19], [5.81, 9.41, 27.19], [2.7, 3.11, 27.53], [3.49, 9.39, 27.54], [4.06, 0.0, 28.0], [2.11, 6.28, 28.04], [2.11, 12.53, 28.05], [4.06, 6.24, 27.99], [3.11, 1.39, 28.57], [3.13, 7.66, 28.57], [3.08, 11.12, 28.53], [3.06, 4.85, 28.53], [0.02, 10.53, 29.38], [0.03, 1.96, 29.55], [0.04, 8.24, 29.53], [6.2, 4.26, 29.37], [4.54, 11.6, 29.42], [1.71, 0.86, 29.55], [4.57, 7.12, 29.45], [1.67, 5.38, 29.53], [1.69, 11.61, 29.53], [4.56, 0.88, 29.45], [1.72, 7.17, 29.54], [4.51, 5.29, 29.41], [3.12, 11.06, 30.35], [3.1, 4.79, 30.35], [3.17, 1.4, 30.39], [3.2, 7.67, 30.39], [2.29, 12.5, 31.02], [4.05, 6.19, 30.84], [4.05, 12.48, 30.85], [2.29, 6.25, 31.02], [3.19, 9.38, 31.43], [3.15, 3.11, 31.43], [2.32, 5.49, 44.47], [3.7, 8.62, 44.47], [4.53, 6.38, 43.3], [1.49, 9.51, 43.31], [0.78, 7.08, 42.66], [5.24, 3.94, 42.66], [2.19, 4.12, 40.98], [3.82, 7.26, 40.98], [4.56, 9.61, 40.08], [1.46, 6.48, 40.09], [0.71, 8.83, 39.17], [5.31, 5.69, 39.16], [2.16, 5.71, 37.6], [3.84, 8.84, 37.66], [4.55, 6.49, 36.74], [1.47, 9.6, 36.74], [0.72, 7.25, 35.75], [5.28, 4.12, 35.86], [2.17, 4.12, 34.23], [3.8, 7.25, 34.27], [4.55, 9.61, 33.4], [1.52, 6.46, 33.18], [0.73, 8.83, 32.37], [5.33, 5.69, 32.59], [2.32, 11.76, 44.47], [3.7, 2.35, 44.47], [4.53, 0.1, 43.3], [1.49, 3.24, 43.31], [0.78, 0.81, 42.66], [5.24, 10.21, 42.66], [2.19, 10.39, 40.98], [3.82, 0.99, 40.98], [4.56, 3.34, 40.08], [1.46, 0.21, 40.09], [0.71, 2.55, 39.17], [5.31, 11.96, 39.16], [2.17, 11.98, 37.61], [3.82, 2.57, 37.66], [4.55, 0.22, 36.74], [1.46, 3.33, 36.74], [0.72, 0.98, 35.75], [5.3, 10.4, 35.86], [2.19, 10.39, 34.25], [3.79, 0.98, 34.28], [4.54, 3.34, 33.4], [1.52, 0.18, 33.18], [0.69, 2.54, 32.36], [5.33, 11.96, 32.59]], "largest_force_eV_per_A": 0.032}, "notes_on_the_results": {"warnings": ["The slab of SiB₃ carries a field, by which its levels are put 0.26 eV higher at the interface than in its middle. The values are less sure for that.", "Alone, the slab of SiB₃ has states deep in its gap, as a face that isn't fully reconstructed does. Its bare levels, the dipole and the work may therefore be far from a real surface's, and so may the line-up where the crystals hardly bond."]}, "run_times": ["structure search with the learned potential PET-MAD and D3 (240 atoms): 683 s on 16 vCPUs (Intel Xeon).", "r²SCAN+rVV10 potentials and edges of a bulk crystal in our DFT code (32 atoms): 14 s on 16 vCPUs (AMD EPYC).", "HSE06 band edges of a bulk crystal in our DFT code (32 atoms): 16 s on 16 vCPUs (Intel Xeon).", "r²SCAN+rVV10 relaxation of a slab in our DFT code, 5 runs (48 to 240 atoms): 147 to 1,048 s each on 16 vCPUs (Intel Xeon).", "r²SCAN+rVV10 single point of a slab in our DFT code, 2 runs (240 atoms): 409 to 468 s each on 60 vCPUs (Intel Xeon).", "r²SCAN+rVV10 single point of a slab in our DFT code, 3 runs (48 to 192 atoms): 178 to 345 s each on 16 vCPUs (Intel Xeon)."]}